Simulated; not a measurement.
{"material": "C2/m Al₂O₃(100) on I-42d CdGeAs₂(100)", "family": "junctions of semiconductors and insulators", "design": {"substrate": "CdGeAs2", "film": "Al2O3 C2/m", "fit": 1}, "method": "One abrupt interface between two stoichiometric slabs in vacuum, at 0 K, with the film strained to the substrate. Indices are on the axes of each space group's standard setting. Each crystal was relaxed beforehand in r²SCAN+rVV10 in VASP. The learned potential PET-MAD ranked its faces and endings, and with D3 chose the arrangement, and but for magnetic metals and some other magnets set the film's thinning and inner displacements and each slab's far face, which DFT holds as they are. r²SCAN+rVV10 in our DFT code (PAW, 480 eV, dipole correction) relaxed up to 6 Å on each side of the interface, and the same atoms of each slab alone, for up to three pairs of endings. The values are those of the pair with the highest work of separation less the cost of its two cuts, which is the potential's less what the bare slabs gain in DFT. Band edges are those of the unstrained bulk crystals in HSE06, plus any spin–orbit shift from r²SCAN in VASP, lined up by the atoms' potentials in each slab's middle, and followed to the interface along any field there.", "check_against_measurements": {"summary": "The valence offsets were compared with published measurements on 103 pairs, whatever face was measured, and the conduction offsets on 40, many of them derived from measured gaps. They were 0.91 and 0.93 eV off (root mean square). Half of the valence offsets were within 0.38 eV, but 19 missed by over 1 eV, and the worst by 3.9 eV. Sorted afterwards, those with a face that is said to be made neutral by a partly filled plane, or with a warning of a field, did no better than predicting no change, and those with a gap of over 6 eV were about 1.2 eV off. The work and the dipole are unchecked. About a fifth of the library was added after this comparison: most of its magnets, ordered alloys and semimetals, every crystal of over 24 atoms, and those with Pr, Nd or a noble gas.", "properties": {"valence offset": {"bar": "missed, with a mean error in a change of 0.92 eV, against a bar of 0.35 and 1.76 for predicting no change", "least_change_taken_as_resolved": "0.95 eV"}, "conduction offset": {"bar": "missed, with a mean error in a change of 0.70 eV, against a bar of 0.35 and 1.42 for predicting no change", "least_change_taken_as_resolved": "0.95 eV"}}}, "warnings": ["Nothing tests how far the two crystals would react in time, or whether this interface could be grown. Other faces, endings or oxygen contents can give very different values."], "caution": "Some of these results are doubtful; see the notes after them.", "substrate": {"formula": "CdGeAs2", "space_group": "I-42d", "lattice_lengths_A": [5.96, 5.96, 11.266], "face": "(100)", "cells_in_the_ending": 1, "outer_planes_before_relaxing": "CdGe, As₃ at 1.4 Å, As at 1.7 Å, Cd₂Ge₂ at 3.0 Å (the cut goes through a plane of Cd₂Ge₂, and leaves it partly filled, with CdGe)", "on_the_relaxed_bare_face": "each element's outermost atom lies at a depth of 0.0 Å for Cd, 0.0 Å for As and 0.3 Å for Ge", "hse06_gap_eV": 0.45, "r2scan_rvv10_gap_without_spin_orbit_coupling_eV": 0.15, "spin_orbit_coupling_included": true, "bare_ionisation_energy_eV": 4.77, "bare_electron_affinity_eV": 4.32}, "film": {"formula": "Al2O3", "space_group": "C2/m", "lattice_lengths_A": [11.754, 2.903, 5.61], "face": "(100)", "cells_in_the_ending": 1, "outer_planes_before_relaxing": "AlO₂, Al at 0.9 Å, O₂ at 2.0 Å", "on_the_relaxed_bare_face": "each element's outermost atom lies at a depth of 0.0 Å for O and 0.2 Å for Al", "note": "The lattice lengths are the unstrained crystal's, and the bare levels the strained film's.", "hse06_gap_eV": 6.64, "r2scan_rvv10_gap_without_spin_orbit_coupling_eV": 5.57, "spin_orbit_coupling_included": false, "bare_ionisation_energy_eV": 7.87, "bare_electron_affinity_eV": 1.23}, "fit": "4 cells of Al₂O₃(100) on 1 of CdGeAs₂(100), with [010] along [010], in 67.1 Å² and 224 atoms; the film is strained by +2.7% and +0.4% in the plane and −1.2% along its normal", "values": {"valence_offset_eV": -3.94, "conduction_offset_eV": 2.24, "work_of_separation_J_per_m2": 0.45, "shortest_distance_across_A": 2.03, "interface_dipole_eV": -0.85, "alignment": "straddling (type I), with the lower conduction edge in CdGeAs₂ and the higher valence edge in CdGeAs₂"}, "standard_errors": {}, "definitions": {"valence_offset_eV": "The film's valence edge less the substrate's.", "conduction_offset_eV": "The film's conduction edge less the substrate's.", "work_of_separation_J_per_m2": "The energy to part the interface into two relaxed slabs, with the film still strained.", "shortest_distance_across_A": "The shortest distance between an atom of the substrate and one of the film.", "interface_dipole_eV": "How far joining raises the film's levels against the substrate's, from where a common vacuum level puts them."}, "search": ["the learned potential PET-MAD, with D3's dispersion, relaxed 32 placings of 2 pairs of endings, and has a work of separation of 0.49 J/m² for this one", "CdGeAs₂ ends, before relaxing and in one cell of its face, in CdGe, As₃ at 1.4 Å, As at 1.7 Å, Cd₂Ge₂ at 3.0 Å (the cut goes through a plane of Cd₂Ge₂, and leaves it partly filled, with CdGe)", "Al₂O₃ ends, before relaxing and in one cell of its face, in AlO₂, Al at 0.9 Å, O₂ at 2.0 Å"], "other_endings": ["in the same DFT with CdGeAs₂ ending in As₂, Cd₂Ge₂ at 1.5 Å, As₃ at 2.9 Å (the cut goes through a plane of As₄, and leaves it partly filled, with As₂), which ranks 0.19 J/m² behind: valence offset −2.53 eV, conduction offset +3.65 eV, dipole +0.37 eV and work of separation 0.23 J/m², with a bare ionisation energy of 4.97 eV for CdGeAs₂ and Al–As nearest across (its joined cell's furthest atom, of As, moved 1.07 Å)"], "bonding": "shortest distance across 2.03 Å (O–Ge, the film's atom first); contacts within 1.17 times their covalent radii and 0.7 Å of both atoms' shortest: O–Ge 1.5 per nm² at 2.03 Å, Al–As 1.5 per nm² at 2.68 Å", "structure": {"cell_A": [[5.96, 0.0, 0.0], [0.0, 11.266, 0.0], [0.0, 0.0, 60.48]], "symbols": "Cd Ge As As As As Cd Cd Ge Ge As As As As Cd Cd Ge Ge As As As As Cd Cd Ge Ge As As As As Cd Cd Ge Ge As As As As Cd Cd Ge Ge As As As As Cd Cd Ge Ge As As As As Cd Cd Ge Ge As As As As Cd Ge O O Al Al O O Al Al O O O O Al Al O O Al Al O O O O Al Al O O Al Al O O O O Al Al O O Al Al O O O O Al Al O O Al Al O O O O Al Al O O Al Al O O O O Al Al O O Al Al O O O O Al Al O O Al Al O O O O Al Al O O Al Al O O O O Al Al O O Al Al O O O O Al Al O O Al Al O O O O Al Al O O Al Al O O O O Al Al O O Al Al O O O O Al Al O O Al Al O O O O Al Al O O Al Al O O O O Al Al O O Al Al O O", "substrate_atoms": 64, "positions_from_the_learned_potential_A": [[3.03, 8.52, 8.48], [2.38, 1.93, 7.13], [2.22, 3.55, 8.85], [3.95, 1.73, 9.01], [4.96, 6.93, 8.7], [1.2, 10.2, 9.02], [0.1, 2.87, 10.36], [3.17, 5.8, 10.31], [5.89, 8.48, 10.33], [2.9, 0.02, 10.46], [4.44, 9.88, 11.73], [1.32, 7.05, 11.82], [1.61, 1.42, 11.95], [4.48, 4.24, 12.01], [2.98, 8.45, 13.36], [5.96, 11.27, 13.36], [2.98, 2.82, 13.36], [5.96, 5.63, 13.36], [1.49, 4.22, 14.68], [4.3, 1.41, 14.85], [4.64, 7.04, 14.85], [1.49, 9.86, 15.02], [5.96, 2.82, 16.34], [2.98, 5.63, 16.34], [5.96, 8.45, 16.34], [2.98, 11.27, 16.34], [4.47, 9.86, 17.66], [1.32, 7.04, 17.83], [1.66, 1.41, 17.83], [4.47, 4.22, 18.0], [2.98, 8.45, 19.32], [5.96, 11.27, 19.32], [2.98, 2.82, 19.32], [5.96, 5.63, 19.32], [1.49, 4.22, 20.64], [4.3, 1.41, 20.81], [4.64, 7.04, 20.81], [1.49, 9.86, 20.98], [5.96, 2.82, 22.3], [2.98, 5.63, 22.3], [5.96, 8.45, 22.3], [2.98, 11.27, 22.3], [4.47, 9.86, 23.62], [1.32, 7.04, 23.79], [1.66, 1.41, 23.79], [4.47, 4.22, 23.96], [2.98, 8.45, 25.28], [5.96, 11.27, 25.28], [2.98, 2.82, 25.28], [5.96, 5.63, 25.28], [1.49, 4.24, 26.63], [4.32, 1.41, 26.75], [4.61, 7.01, 26.76], [1.47, 9.85, 26.86], [0.08, 2.73, 28.31], [2.97, 5.65, 28.36], [5.93, 8.47, 28.19], [2.91, 0.01, 28.22], [4.22, 9.64, 29.54], [1.46, 7.39, 29.83], [1.99, 1.6, 29.78], [4.36, 4.06, 30.02], [0.03, 0.08, 30.18], [5.89, 5.73, 30.46], [1.45, 4.39, 53.35], [1.45, 1.19, 53.33], [5.92, 11.23, 53.1], [1.45, 2.79, 52.53], [5.92, 2.81, 51.55], [5.92, 11.21, 51.29], [1.45, 11.25, 50.36], [5.92, 2.71, 49.68], [1.45, 1.55, 49.6], [1.45, 4.06, 49.48], [5.92, 2.87, 47.76], [2.94, 5.4, 47.61], [1.45, 4.24, 47.59], [5.92, 1.34, 46.82], [1.45, 1.4, 45.87], [1.45, 4.1, 45.74], [5.92, 4.16, 44.79], [1.45, 1.26, 44.02], [5.92, 0.1, 44.0], [2.94, 2.63, 43.85], [1.45, 1.44, 42.12], [1.45, 3.97, 41.98], [5.92, 2.81, 41.95], [1.45, 11.18, 41.19], [5.92, 11.23, 40.24], [5.92, 2.67, 40.1], [1.45, 2.73, 39.16], [5.92, 5.46, 38.39], [1.45, 4.3, 38.37], [1.45, 1.2, 38.22], [5.92, 0.01, 36.5], [2.94, 2.53, 36.34], [1.45, 1.37, 36.33], [5.89, 4.1, 35.59], [1.43, 4.16, 34.67], [1.44, 1.24, 34.45], [2.92, 1.22, 33.48], [1.49, 4.06, 32.89], [2.88, 2.82, 32.71], [2.91, 5.29, 32.65], [1.45, 10.02, 53.35], [1.45, 6.82, 53.33], [5.92, 5.6, 53.1], [1.45, 8.43, 52.53], [5.92, 8.45, 51.55], [5.92, 5.58, 51.29], [1.45, 5.62, 50.36], [5.92, 8.34, 49.68], [1.45, 7.19, 49.6], [1.45, 9.7, 49.48], [5.92, 8.5, 47.76], [2.94, 11.04, 47.61], [1.45, 9.87, 47.59], [5.92, 6.97, 46.82], [1.45, 7.03, 45.87], [1.45, 9.74, 45.74], [5.92, 9.79, 44.79], [1.45, 6.89, 44.02], [5.92, 5.73, 44.0], [2.94, 8.27, 43.85], [1.45, 7.07, 42.12], [1.45, 9.6, 41.98], [5.92, 8.44, 41.95], [1.45, 5.54, 41.19], [5.92, 5.6, 40.24], [5.92, 8.31, 40.1], [1.45, 8.36, 39.16], [5.92, 11.1, 38.39], [1.45, 9.93, 38.37], [1.45, 6.84, 38.22], [5.91, 5.64, 36.49], [2.95, 8.14, 36.35], [1.46, 6.99, 36.33], [5.92, 9.73, 35.63], [1.45, 9.77, 34.7], [1.46, 6.88, 34.44], [2.95, 6.88, 33.47], [1.49, 9.71, 32.9], [2.95, 8.48, 32.71], [2.93, 10.92, 32.65], [4.43, 4.39, 53.35], [4.43, 1.19, 53.33], [2.94, 11.23, 53.1], [4.43, 2.79, 52.53], [2.94, 2.81, 51.55], [2.94, 11.21, 51.29], [4.43, 11.25, 50.36], [2.94, 2.71, 49.68], [4.43, 1.55, 49.6], [4.43, 4.06, 49.48], [2.94, 2.87, 47.76], [5.92, 5.4, 47.61], [4.43, 4.24, 47.59], [2.94, 1.34, 46.82], [4.43, 1.4, 45.87], [4.43, 4.1, 45.74], [2.94, 4.16, 44.79], [4.43, 1.26, 44.02], [2.94, 0.1, 44.0], [5.92, 2.63, 43.85], [4.43, 1.44, 42.12], [4.43, 3.97, 41.98], [2.94, 2.81, 41.95], [4.43, 11.18, 41.19], [2.94, 11.23, 40.24], [2.94, 2.67, 40.1], [4.43, 2.73, 39.16], [2.94, 5.46, 38.39], [4.43, 4.3, 38.37], [4.43, 1.2, 38.22], [2.95, 0.01, 36.49], [5.91, 2.52, 36.34], [4.43, 1.36, 36.32], [2.95, 4.1, 35.57], [4.44, 4.15, 34.59], [4.43, 1.25, 34.42], [5.93, 1.31, 33.49], [4.32, 3.99, 32.72], [5.94, 2.93, 32.69], [0.09, 5.48, 32.42], [4.43, 10.02, 53.35], [4.43, 6.82, 53.33], [2.94, 5.6, 53.1], [4.43, 8.43, 52.53], [2.94, 8.45, 51.55], [2.94, 5.58, 51.29], [4.43, 5.62, 50.36], [2.94, 8.34, 49.68], [4.43, 7.19, 49.6], [4.43, 9.7, 49.48], [2.94, 8.5, 47.76], [5.92, 11.04, 47.61], [4.43, 9.87, 47.59], [2.94, 6.97, 46.82], [4.43, 7.03, 45.87], [4.43, 9.74, 45.74], [2.94, 9.79, 44.79], [4.43, 6.89, 44.02], [2.94, 5.73, 44.0], [5.92, 8.27, 43.85], [4.43, 7.07, 42.12], [4.43, 9.6, 41.98], [2.94, 8.44, 41.95], [4.43, 5.54, 41.19], [2.94, 5.6, 40.24], [2.94, 8.31, 40.1], [4.43, 8.36, 39.16], [2.94, 11.1, 38.39], [4.43, 9.93, 38.37], [4.43, 6.84, 38.22], [2.95, 5.64, 36.48], [5.92, 8.14, 36.35], [4.44, 6.99, 36.32], [2.95, 9.73, 35.62], [4.44, 9.77, 34.67], [4.46, 6.86, 34.41], [5.95, 6.98, 33.49], [4.41, 9.72, 32.85], [5.93, 8.56, 32.69], [5.93, 11.0, 32.6]], "relaxed_positions_A": [[3.03, 8.52, 8.48], [2.38, 1.93, 7.13], [2.22, 3.55, 8.85], [3.95, 1.73, 9.01], [4.96, 6.93, 8.7], [1.2, 10.2, 9.02], [0.1, 2.87, 10.36], [3.17, 5.8, 10.31], [5.89, 8.48, 10.33], [2.9, 0.02, 10.46], [4.44, 9.88, 11.73], [1.32, 7.05, 11.82], [1.61, 1.42, 11.95], [4.48, 4.24, 12.01], [2.98, 8.45, 13.36], [5.96, 11.27, 13.36], [2.98, 2.82, 13.36], [5.96, 5.63, 13.36], [1.49, 4.22, 14.68], [4.3, 1.41, 14.85], [4.64, 7.04, 14.85], [1.49, 9.86, 15.02], [5.96, 2.82, 16.34], [2.98, 5.63, 16.34], [5.96, 8.45, 16.34], [2.98, 11.27, 16.34], [4.47, 9.86, 17.66], [1.32, 7.04, 17.83], [1.66, 1.41, 17.83], [4.47, 4.22, 18.0], [2.98, 8.45, 19.32], [5.96, 11.27, 19.32], [2.98, 2.82, 19.32], [5.96, 5.63, 19.32], [1.49, 4.22, 20.64], [4.3, 1.41, 20.81], [4.64, 7.04, 20.81], [1.49, 9.86, 20.98], [5.96, 2.82, 22.3], [2.98, 5.63, 22.3], [5.96, 8.45, 22.3], [2.98, 11.27, 22.3], [4.47, 9.86, 23.62], [1.32, 7.04, 23.79], [1.66, 1.41, 23.79], [4.47, 4.22, 23.96], [2.98, 8.45, 25.28], [5.96, 11.27, 25.28], [2.98, 2.82, 25.28], [5.96, 5.63, 25.28], [1.48, 4.23, 26.63], [4.3, 1.39, 26.76], [4.63, 7.01, 26.77], [1.47, 9.86, 26.87], [0.08, 2.71, 28.28], [2.95, 5.67, 28.33], [5.94, 8.48, 28.19], [2.9, 0.01, 28.23], [4.21, 9.61, 29.56], [1.47, 7.4, 29.86], [1.98, 1.6, 29.8], [4.37, 4.08, 30.03], [0.03, 0.07, 30.17], [5.88, 5.75, 30.45], [1.45, 4.39, 53.36], [1.45, 1.18, 53.34], [5.92, 11.23, 53.11], [1.45, 2.79, 52.54], [5.92, 2.81, 51.56], [5.92, 11.21, 51.3], [1.45, 11.25, 50.37], [5.92, 2.71, 49.69], [1.45, 1.55, 49.61], [1.45, 4.06, 49.49], [5.92, 2.87, 47.77], [2.94, 5.4, 47.62], [1.45, 4.24, 47.6], [5.92, 1.34, 46.83], [1.45, 1.4, 45.88], [1.45, 4.1, 45.75], [5.92, 4.16, 44.8], [1.45, 1.26, 44.03], [5.92, 0.09, 44.01], [2.94, 2.63, 43.86], [1.45, 1.44, 42.13], [1.45, 3.97, 41.99], [5.92, 2.8, 41.96], [1.45, 11.17, 41.2], [5.92, 11.23, 40.25], [5.92, 2.67, 40.11], [1.45, 2.73, 39.17], [5.92, 5.46, 38.4], [1.45, 4.3, 38.38], [1.45, 1.2, 38.23], [5.92, 0.01, 36.51], [2.94, 2.53, 36.35], [1.45, 1.37, 36.32], [5.89, 4.09, 35.59], [1.43, 4.16, 34.68], [1.44, 1.24, 34.46], [2.92, 1.23, 33.49], [1.49, 4.06, 32.89], [2.89, 2.83, 32.73], [2.9, 5.3, 32.66], [1.45, 10.02, 53.36], [1.45, 6.82, 53.34], [5.92, 5.6, 53.11], [1.45, 8.42, 52.54], [5.92, 8.44, 51.56], [5.92, 5.58, 51.3], [1.45, 5.61, 50.37], [5.92, 8.34, 49.69], [1.45, 7.19, 49.61], [1.45, 9.69, 49.49], [5.92, 8.5, 47.77], [2.94, 11.03, 47.62], [1.45, 9.87, 47.6], [5.92, 6.97, 46.83], [1.45, 7.03, 45.88], [1.45, 9.73, 45.75], [5.92, 9.79, 44.8], [1.45, 6.89, 44.03], [5.92, 5.73, 44.01], [2.94, 8.26, 43.86], [1.45, 7.07, 42.13], [1.45, 9.6, 41.99], [5.92, 8.44, 41.96], [1.45, 5.54, 41.2], [5.92, 5.6, 40.25], [5.92, 8.3, 40.11], [1.45, 8.36, 39.17], [5.92, 11.09, 38.4], [1.45, 9.93, 38.38], [1.45, 6.83, 38.23], [5.91, 5.63, 36.5], [2.95, 8.15, 36.37], [1.46, 7.0, 36.32], [5.92, 9.73, 35.62], [1.45, 9.76, 34.7], [1.46, 6.88, 34.46], [2.95, 6.88, 33.47], [1.48, 9.71, 32.89], [2.95, 8.49, 32.72], [2.93, 10.92, 32.67], [4.43, 4.39, 53.36], [4.43, 1.18, 53.34], [2.94, 11.23, 53.11], [4.43, 2.79, 52.54], [2.94, 2.81, 51.56], [2.94, 11.21, 51.3], [4.43, 11.25, 50.37], [2.94, 2.71, 49.69], [4.43, 1.55, 49.61], [4.43, 4.06, 49.49], [2.94, 2.87, 47.77], [5.92, 5.4, 47.62], [4.43, 4.24, 47.6], [2.94, 1.34, 46.83], [4.43, 1.4, 45.88], [4.43, 4.1, 45.75], [2.94, 4.16, 44.8], [4.43, 1.26, 44.03], [2.94, 0.09, 44.01], [5.92, 2.63, 43.86], [4.43, 1.44, 42.13], [4.43, 3.97, 41.99], [2.94, 2.8, 41.96], [4.43, 11.17, 41.2], [2.94, 11.23, 40.25], [2.94, 2.67, 40.11], [4.43, 2.73, 39.17], [2.94, 5.46, 38.4], [4.43, 4.3, 38.38], [4.43, 1.2, 38.23], [2.94, 0.01, 36.5], [5.91, 2.53, 36.36], [4.43, 1.36, 36.31], [2.95, 4.1, 35.56], [4.44, 4.15, 34.59], [4.43, 1.25, 34.44], [5.92, 1.3, 33.49], [4.34, 4.0, 32.71], [5.94, 2.92, 32.71], [0.08, 5.46, 32.45], [4.43, 10.02, 53.36], [4.43, 6.82, 53.34], [2.94, 5.6, 53.11], [4.43, 8.42, 52.54], [2.94, 8.44, 51.56], [2.94, 5.58, 51.3], [4.43, 5.61, 50.37], [2.94, 8.34, 49.69], [4.43, 7.19, 49.61], [4.43, 9.69, 49.49], [2.94, 8.5, 47.77], [5.92, 11.03, 47.62], [4.43, 9.87, 47.6], [2.94, 6.97, 46.83], [4.43, 7.03, 45.88], [4.43, 9.73, 45.75], [2.94, 9.79, 44.8], [4.43, 6.89, 44.03], [2.94, 5.73, 44.01], [5.92, 8.26, 43.86], [4.43, 7.07, 42.13], [4.43, 9.6, 41.99], [2.94, 8.44, 41.96], [4.43, 5.54, 41.2], [2.94, 5.6, 40.25], [2.94, 8.3, 40.11], [4.43, 8.36, 39.17], [2.94, 11.09, 38.4], [4.43, 9.93, 38.38], [4.43, 6.83, 38.23], [2.95, 5.63, 36.49], [5.92, 8.15, 36.37], [4.44, 6.99, 36.32], [2.95, 9.72, 35.61], [4.44, 9.77, 34.68], [4.45, 6.86, 34.43], [5.95, 6.97, 33.49], [4.41, 9.72, 32.84], [5.93, 8.55, 32.7], [5.92, 10.99, 32.62]], "largest_force_eV_per_A": 0.045}, "notes_on_the_results": {"known_limit": "Our DFT code often warns that a k-mesh, which is shifted off Γ, lacks the crystal's symmetry. For 107 bulk crystals with that warning, the HSE06 gaps were within 0.1 eV of VASP's. Its effect on the slabs is untested. ", "warnings": ["CdGeAs₂'s bare levels, and so the dipole, are those of its partly filled plane, and may be far from a real surface's. So may the line-up, where the crystals hardly bond.", "Alone, the slab of CdGeAs₂ has rearranged, moving an atom of Ge by 1.4 Å, much as in the joined cell. Its bare levels are that slab's, and the work is measured against it."]}, "run_times": ["structure search with the learned potential PET-MAD and D3 (224 atoms): 600 s on 16 vCPUs (AMD EPYC).", "r²SCAN+rVV10 potentials and edges of a bulk crystal in our DFT code, 2 runs (8 to 10 atoms): 5 to 8 s each on 16 vCPUs (AMD EPYC, Intel Xeon).", "HSE06 band edges of a bulk crystal in our DFT code, 2 runs (8 to 10 atoms): 21 to 27 s each on 16 vCPUs (AMD EPYC, Intel Xeon).", "r²SCAN+rVV10 relaxation of a slab in our DFT code, 5 runs (64 to 224 atoms): 182 to 2,460 s each on 16 vCPUs (Intel Xeon).", "r²SCAN+rVV10 single point of a slab in our DFT code, 5 runs (64 to 224 atoms): 56 to 357 s each on 16 vCPUs (AMD EPYC, Intel Xeon)."]}